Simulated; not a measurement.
{"formula": "Ca2Au3Sn", "space_group": "Pmm2", "property": "orbital make-up of the electronic states", "method": {"name": "r²SCAN, with Löwdin's projections of the states", "program": "our DFT code", "known_error": "In our tests on 61 crystals, our DFT code and VASP agreed within 0.05 eV on a centre and 1 point on a share nine times in ten, but another choice of orbitals often changes a share by 10 to 60% of itself, and typically moves a centre by 0.1 eV, or by 0.3 for an early metal's d and 0.7 for a metal's p."}, "notes": ["Our DFT code projects the states on free atoms' orbitals, made orthogonal by Löwdin's method, and our own script averages over energy, so counts and shares are approximate.", "A shell's centre is the mean energy of the middle 80% of its filled states, over all its element's atoms, and its marks are the means around their 10% and 90% points. Its count includes its share of the bonds, so a formally empty shell has one too.", "Energies are from the Fermi level, and states are counted down to −12 eV, or −17 for Sn 5s and Sn 5p. A shell may have gaps between its marks, so its centre is a mean and needn't be a level. Weight in a distant band can pull a mark far out, and the centre too.", "Densities of states are of both spins, and are converged to about 5%, except beside narrow peaks and in dips. Those at the Fermi level are averaged over about 0.1 eV, so beside a steep edge they take in its tail.", "The rest of the states lies in shells that aren't named, such as most elements' outer s, or in no orbital, as between the atoms. Most metals' empty p shells aren't projected on, so their neighbours' counts and shares take in part of that weight.", "The empty d shell of Ca is projected on for the shares, and not for the counts.", "The d shell of Ca is wide enough to take in part of the neighbours' states, so its weight at the Fermi level can be too high.", "These states are calculated without spin–orbit coupling, which would split Au 5d and Sn 5p."], "structure": {"cell": {"a": 3.58, "b": 4.762, "c": 8.194}, "sites": [["Ca", "1a", 0, 0, 0], ["Ca", "1b", 0, 0.5, 0.4515], ["Au", "1c", 0.5, 0, 0.3123], ["Au", "1c", 0.5, 0, 0.6493], ["Au", "1d", 0.5, 0.5, 0.1353], ["Sn", "1d", 0.5, 0.5, 0.8003]], "relaxed_in": "r²SCAN", "starting_structure": "a guess, made by putting other elements into a known structure and scaling its cell"}, "values": {"filled_shells": {"Au 5d": {"electrons_per_atom": 9.8, "centre_eV": -4.55, "lower_mark_eV": -5.7, "upper_mark_eV": -3.2}, "Sn 5s": {"electrons_per_atom": 1.7, "centre_eV": -7.46, "lower_mark_eV": -9.2, "upper_mark_eV": -2.4}, "Sn 5p": {"electrons_per_atom": 3.4, "centre_eV": -2.62, "lower_mark_eV": -5.7, "upper_mark_eV": -0.5}}, "states_at_the_fermi_level_per_eV_per_atom": 0.38, "mean_states_per_eV_per_atom_in_ranges_from_the_fermi_level": {"−1.5 to 0 eV": 0.36, "−0.3 to 0 eV": 0.35, "0 to 0.3 eV": 0.43, "0 to 1.5 eV": 0.38}, "shares_at_the_fermi_level_percent": {"Ca 3d": 27, "Sn 5p": 25, "Au 5d": 7, "Sn 5s": 2, "the rest": 39}, "states_at_the_fermi_level_per_eV_per_atom_of_its_element": {"Ca 3d": 0.31, "Au 5d": 0.052, "Sn 5s": 0.05, "Sn 5p": 0.56}}, "ground_state": {"method": "r²SCAN", "program": "our DFT code", "energy_above_hull_meV_per_atom": 29, "magnetic_order": "none"}, "notes_on_the_results": {"notes": ["Within 1.5 eV of the Fermi level the density of states, per eV and atom and averaged over about 0.1 eV, is highest (0.45) at −0.50 eV. Within 1.5 eV of the Fermi level it is lowest (0.29) at −1.30 eV."]}, "run_times": {"this_property": ["Our DFT code, r²SCAN single point with density of states, 2 runs (6 atoms, 400 k-points, 2,016-point k-mesh for the density of states): 30 to 33 s each on 16 vCPUs (AMD EPYC).", "Of these, the runs added for the analysis of the shells (methods run: r²SCAN) used 8.8 vCPU-minutes.", "Of these, the runs added for the analysis of the Fermi level (methods run: r²SCAN) used 8.0 vCPU-minutes.", "A calculation may also rest on runs that weren't added for it."]}}